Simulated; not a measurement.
{"formula": "Ra2MgB6O12", "space_group": "R-3", "property": "Bader charges", "method": {"name": "r²SCAN, with Bader's analysis of the density", "program": "our DFT code", "known_error": "In our tests on over 100 crystals, our DFT code's and VASP's mean charges of an element differed by 0.01 e in the median, and by about 0.3 e at most, in perchlorates, where our DFT code's match a calculation with all the electrons."}, "notes": ["A Bader charge is not an oxidation state: in a salt it's usually smaller, and in an alloy it also counts how the atoms share the space.", "Our own script averages the atoms' charges, and gives any maximum of the density on a bond between two like atoms of a non-metal or metalloid to those atoms.", "The values leave out spin–orbit coupling.", "The remaining notes are on the crystal's structure and ground state.", "Nearly all the compounds of Ra from which the hull is built are copies of like elements' compounds, so a missing competing phase is likelier than usual.", "The gap in r²SCAN is typically 20 to 30% too narrow, by our tests."], "values": {"mean_charges_e": {"Ra": 1.71, "Mg": 1.78, "B": 2.41, "O": -1.64}, "mean_basin_volumes_Å3": {"Ra": 26.9, "Mg": 4.9, "B": 1.6, "O": 15.2}}, "structure": {"cell": {"a": 7.181, "c": 16.823}, "sites": [["Ra", "6c", 0, 0, 0.2135], ["Mg", "3a", 0, 0, 0], ["B", "18f", 0.0596, 0.2229, 0.5891], ["O", "18f", 0.015, 0.7741, 0.078], ["O", "18f", 0.0562, 0.2131, 0.4108]], "relaxed_in": "r²SCAN", "starting_structure": "a guess, made by putting other elements into another crystal's structure, with its cell estimated from like compounds, by learned potentials and a fit to DFT's volumes"}, "ground_state": {"method": "r²SCAN", "program": "our DFT code", "energy_above_hull_meV_per_atom": 0, "magnetic_order": "none"}, "run_times": {"this_property": ["Our DFT code, r²SCAN single point with Bader charges (21 atoms, 162 k-points): 14 s on 16 vCPUs (Intel Xeon)."]}}